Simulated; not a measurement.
{"material": "amorphous La₅₁Si₄₁Ti₈ oxynitride with 27% N", "family": "silicate, aluminate and oxynitride glasses", "design": {"Al": 0, "Mg": 0, "Sr": 0, "La": 51, "Y": 0, "Sc": 0, "Ta": 0, "Ti": 8, "nitrogen": 27}, "nominal_atomic_percent": {"La": 20.1, "Si": 16.16, "Ti": 3.15, "O": 44.23, "N": 16.36}, "method": "One small cell of this glass, which a learned potential quenched from the melt. r²SCAN in the DFT code relaxed the atoms without spin, in a cell whose volume the potential had set, and HSE06 was run on the result. A gap lies between a cell's highest filled and lowest empty levels at Γ, so tail and defect states count. The formation energy is from the elements' crystals and O₂ and N₂ molecules, with no correction. The quench is many orders of magnitude faster than any real melt's, and the glass has no hydrogen or pores, so a deposited film may be denser or lighter. This composition may crystallise, unmix or lose nitrogen when it is really melted.", "check_against_measurements": "None of these values has been checked against measurements.", "atoms_in_the_cell": {"La": 17, "N": 13, "O": 36, "Si": 13, "Ti": 2}, "shows_crystalline_order": false, "formation_energy_ev_per_atom": -2.84, "r2scan_gap_ev": 2.327, "hse06_gap_ev": 3.4, "relaxation": {"converged": true, "steps": 11, "energy_change_ev": -0.222, "largest_force_left_ev_per_angstrom": 0.046}, "structure_from_the_learned_potential": {"cubic_cell_side_angstrom": 10.639, "positions_angstrom": {"La": [[1.832, 1.356, 3.299], [5.88, 4.542, 7.751], [3.268, 8.823, 2.013], [7.484, 8.67, 0.792], [5.667, 6.775, 4.566], [10.085, 4.025, 2.369], [10.063, 10.471, 8.572], [6.256, 2.958, 4.489], [8.027, 1.758, 0.935], [5.764, 5.16, 1.267], [9.835, 5.433, 9.542], [1.965, 8.763, 5.453], [5.859, 0.318, 8.393], [2.522, 2.647, 10.001], [9.493, 4.862, 6.006], [8.915, 10.186, 4.666], [2.62, 5.153, 3.733]], "N": [[3.268, 10.236, 4.031], [1.881, 1.762, 7.151], [3.008, 4.582, 6.204], [1.766, 9.511, 7.977], [7.099, 6.792, 2.536], [3.937, 2.129, 5.237], [6.842, 8.657, 8.876], [9.517, 9.954, 0.286], [0.467, 0.198, 5.208], [5.973, 0.187, 4.783], [9.605, 1.858, 6.913], [1.084, 9.798, 1.817], [1.764, 7.685, 10.258]], "O": [[2.44, 6.945, 7.619], [4.1, 3.033, 7.978], [3.443, 7.386, 4.035], [9.361, 7.237, 0.294], [1.069, 6.32, 5.496], [8.903, 3.95, 0.428], [3.543, 6.146, 1.197], [4.984, 2.983, 0.352], [6.795, 2.236, 7.038], [7.7, 10.562, 2.633], [8.321, 3.983, 8.118], [1.471, 4.91, 10.464], [3.583, 0.684, 9.018], [0.472, 2.991, 4.976], [5.625, 1.429, 2.439], [5.823, 7.117, 7.126], [10.274, 1.467, 1.935], [1.085, 6.646, 1.888], [8.559, 9.582, 6.92], [7.964, 7.761, 4.974], [1.764, 3.528, 2.347], [5.932, 0.527, 0.1], [5.68, 6.195, 9.592], [9.378, 5.77, 3.831], [8.884, 6.694, 7.609], [5.51, 9.326, 2.33], [4.115, 8.359, 8.951], [9.45, 8.273, 2.859], [4.971, 4.784, 3.438], [8.106, 1.389, 9.087], [3.358, 1.043, 1.151], [3.898, 10.417, 6.635], [0.778, 1.079, 10.242], [6.838, 4.893, 5.708], [0.625, 4.915, 7.65], [7.97, 3.072, 2.973]], "Si": [[0.41, 1.713, 6.051], [6.129, 10.598, 3.124], [0.154, 0.278, 0.905], [4.28, 0.435, 5.101], [4.888, 1.461, 0.954], [8.277, 2.369, 7.77], [3.199, 2.916, 6.578], [8.474, 7.083, 3.484], [5.537, 7.579, 8.724], [2.699, 0.284, 7.732], [1.822, 5.631, 6.802], [2.457, 8.144, 8.781], [2.038, 6.264, 0.54]], "Ti": [[0.006, 8.237, 1.268], [7.731, 7.982, 7.206]]}}, "structure_relaxed_by_dft": {"cubic_cell_side_angstrom": 10.639, "positions_angstrom": {"La": [[1.87, 1.322, 3.314], [5.928, 4.603, 7.736], [3.258, 8.771, 2.021], [7.459, 8.697, 0.735], [5.627, 6.788, 4.57], [10.111, 3.993, 2.404], [10.081, 10.523, 8.564], [6.252, 2.948, 4.481], [8.038, 1.763, 0.96], [5.71, 5.213, 1.259], [9.802, 5.456, 9.561], [1.972, 8.745, 5.471], [5.815, 0.511, 8.352], [2.479, 2.671, 10.233], [9.48, 4.922, 6.007], [8.984, 10.215, 4.597], [2.601, 5.055, 3.764]], "N": [[3.264, 10.157, 4.088], [1.923, 1.776, 7.159], [3.011, 4.555, 6.285], [1.765, 9.536, 7.999], [7.065, 6.783, 2.515], [3.896, 2.102, 5.167], [6.804, 8.794, 8.749], [9.522, 9.926, 0.278], [0.491, 0.231, 5.226], [5.968, 0.135, 4.776], [9.677, 1.95, 6.928], [1.05, 9.753, 1.837], [1.651, 7.676, 10.248]], "O": [[2.403, 6.964, 7.615], [4.32, 2.907, 7.871], [3.383, 7.311, 3.983], [9.284, 7.252, 0.285], [1.081, 6.273, 5.494], [8.967, 3.9, 0.456], [3.505, 6.167, 1.123], [4.984, 2.959, 0.401], [6.892, 2.27, 6.95], [7.676, 10.494, 2.606], [8.313, 4.022, 8.154], [1.451, 4.898, 10.436], [3.548, 0.708, 9.094], [0.567, 3.01, 4.94], [5.648, 1.409, 2.448], [5.753, 7.133, 7.109], [10.238, 1.411, 2.023], [1.027, 6.605, 1.852], [8.713, 9.538, 6.866], [7.942, 7.74, 4.968], [1.825, 3.454, 2.223], [5.945, 0.511, 0.089], [5.803, 6.32, 9.626], [9.339, 5.753, 3.821], [8.799, 6.733, 7.618], [5.469, 9.321, 2.29], [4.076, 8.306, 9.031], [9.447, 8.242, 2.868], [4.956, 4.789, 3.415], [8.119, 1.443, 9.067], [3.384, 0.986, 1.196], [3.926, 10.464, 6.689], [0.75, 1.111, 10.337], [6.841, 4.917, 5.686], [0.577, 4.959, 7.66], [8.014, 2.988, 3.01]], "Si": [[0.473, 1.757, 6.046], [6.118, 10.555, 3.115], [0.119, 0.246, 0.965], [4.282, 0.406, 5.111], [4.909, 1.421, 0.969], [8.321, 2.42, 7.757], [3.265, 2.883, 6.584], [8.441, 7.067, 3.468], [5.544, 7.653, 8.689], [2.7, 0.313, 7.785], [1.811, 5.618, 6.829], [2.417, 8.146, 8.802], [1.985, 6.256, 0.518]], "Ti": [[10.619, 8.23, 1.221], [7.735, 8.045, 7.128]]}}, "run_times": ["a learned potential's quench at 7 K/ps in LAMMPS, 4 melts to a run, 4 runs (398 to 401 atoms): 3,267 to 4,232 s each on 4 vCPUs (AMD EPYC).", "a learned potential's quench of 6 small cells in LAMMPS (81 atoms): 221 s on 4 vCPUs (AMD EPYC).", "r²SCAN relaxation, 6 runs (79 to 81 atoms): 62 to 182 s each on 16 vCPUs (Intel Xeon).", "r²SCAN single point, 6 runs (79 to 81 atoms): 11 to 21 s each on 16 vCPUs (Intel Xeon).", "HSE06 single point, 6 runs (79 to 81 atoms): 24 to 40 s each on 16 vCPUs (AMD EPYC, Intel Xeon)."]}